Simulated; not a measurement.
{"series": "Single impacts of Ar at 50 eV on β-Si₃N₄(0001) with 6.0 OH and 6.0 NH per nm², along the normal", "what_changes": "the aim", "about": "These values are gathered from the members' own records, and the series may have further members that aren't given here. A pair of members is compared in the methods that have both. The methods disagree on it if two put it in opposite orders, each by more than any stated margin, and it's otherwise too close to tell if one is within that margin. Signs are counted likewise. A percentage is null where the mean size is within the margin. Agreement between methods doesn't show that they're right.", "quantities": [{"quantity": "the share of its energy that the projectile takes away, in %", "methods_and_checks": ["Each value is from one trajectory of a neutral atom into a slab at rest, by Born–Oppenheimer dynamics in VASP in the functional that is named. It hasn't been checked against measurements. The periodic cells are small, which can change what leaves and the damage. Such cells were tested against much larger ones with Ar, on a learned potential. Where either cell lost an atom off its top, both lost as many in about 70%. The counts of broken bonds differed by 28% of their mean. Bonds are judged by distance."], "members": [{"member": "a point 0.1 Å from the highest Si atom", "note": "In r²SCAN: The Ar is reflected, and keeps 3.64 eV (7.3% of its energy). Knocked off the top: H₂O. Once relaxed, atoms of the slab that have moved by over 1 Å: 1 H (it began 1.1 Å above the host's top). The furthest move is 1.75 Å. Bonds between its remaining atoms that are broken: none. New ones: none.", "r²SCAN": 7.3}, {"member": "point 1 of an evenly scattered sequence", "note": "In r²SCAN: The Ar is reflected, and keeps 6.02 eV (12.0% of its energy). Nothing else leaves within 326 fs. Once relaxed, atoms of the slab that have moved by over 1 Å: 1 N and 4 H (the deepest began 0.2 Å beneath the host's top). The furthest move is 1.78 Å. Bonds between its remaining atoms that are broken: 1 Si–N and 1 N–H. New ones: 1 N–N and 1 Si–H (1.49 to 1.53 Å). Its own record lists a doubt.", "r²SCAN": 12.0}]}, {"quantity": "the projectile's greatest depth beneath the host's highest atom, in Å", "methods_and_checks": ["Each value is from one trajectory of a neutral atom into a slab at rest, by Born–Oppenheimer dynamics in VASP in the functional that is named. It hasn't been checked against measurements."], "members": [{"member": "a point 0.1 Å from the highest Si atom", "r²SCAN": -0.91}, {"member": "point 1 of an evenly scattered sequence", "note": "Its own record lists a doubt.", "r²SCAN": 0.59}]}, {"quantity": "the greatest kinetic energy of any of the slab's atoms, in eV", "methods_and_checks": ["Each value is from one trajectory of a neutral atom into a slab at rest, by Born–Oppenheimer dynamics in VASP in the functional that is named. It hasn't been checked against measurements."], "members": [{"member": "a point 0.1 Å from the highest Si atom", "r²SCAN": 12.95}, {"member": "point 1 of an evenly scattered sequence", "note": "Its own record lists a doubt.", "r²SCAN": 16.86}]}, {"quantity": "the potential energy at the step with the greatest force on the projectile, in eV", "methods_and_checks": ["Single points in VASP on structures from one r²SCAN trajectory for each member, counted from the slab at rest and the projectile far away. All the methods share those structures, and what an impact leaves is partly chance, so their agreement doesn't make a jump between members a trend. No such energy has been checked against a measurement."], "members": [{"member": "a point 0.1 Å from the highest Si atom", "r²SCAN": 21.67, "r²SCAN+rVV10": 21.47, "PBEsol": 20.56, "RPBE": 22.36}, {"member": "point 1 of an evenly scattered sequence", "note": "Its own record lists a doubt.", "r²SCAN": 15.52, "r²SCAN+rVV10": 15.32, "PBEsol": 14.45, "RPBE": 15.83}], "agreement": {"margin": 0.2, "all methods": {"on_each_member's_sign": {"agree": 2, "disagree": 0}, "on_each_pair's_order": {"agree": 1, "disagree": 0}}, "r²SCAN+rVV10 against r²SCAN": {"on_each_member's_sign": {"agree": 2, "disagree": 0}, "on_each_pair's_order": {"agree": 1, "disagree": 0}, "mean_difference": -0.2, "mean_absolute_difference_as_percent_of_the_mean_size": 1.1, "mean_absolute_difference_in_changes_between_members_as_percent_of_their_mean_size": 0.0}, "PBEsol against r²SCAN": {"on_each_member's_sign": {"agree": 2, "disagree": 0}, "on_each_pair's_order": {"agree": 1, "disagree": 0}, "mean_difference": -1.09, "mean_absolute_difference_as_percent_of_the_mean_size": 5.9, "mean_absolute_difference_in_changes_between_members_as_percent_of_their_mean_size": 0.7}, "RPBE against r²SCAN": {"on_each_member's_sign": {"agree": 2, "disagree": 0}, "on_each_pair's_order": {"agree": 1, "disagree": 0}, "mean_difference": 0.5, "mean_absolute_difference_as_percent_of_the_mean_size": 2.7, "mean_absolute_difference_in_changes_between_members_as_percent_of_their_mean_size": 6.2}}}, {"quantity": "the lasting energy of the relaxed slab and of all that left it, in eV", "methods_and_checks": ["Single points in VASP on structures from one r²SCAN trajectory for each member, counted from the slab at rest and the projectile far away. All the methods share those structures, and what an impact leaves is partly chance, so their agreement doesn't make a jump between members a trend. No such energy has been checked against a measurement. The periodic cells are small, which can change what leaves and the damage. Such cells were tested against much larger ones with Ar, on a learned potential. Where either cell lost an atom off its top, both lost as many in about 70%. The counts of broken bonds differed by 28% of their mean. Bonds are judged by distance."], "members": [{"member": "a point 0.1 Å from the highest Si atom", "r²SCAN": 4.17, "r²SCAN+rVV10": 4.31, "PBEsol": 4.04, "RPBE": 3.38}, {"member": "point 1 of an evenly scattered sequence", "note": "Its own record lists a doubt.", "r²SCAN": 4.57, "r²SCAN+rVV10": 4.6, "PBEsol": 4.5, "RPBE": 3.96}], "agreement": {"margin": 0.3, "all methods": {"on_each_member's_sign": {"agree": 2, "disagree": 0}, "on_each_pair's_order": {"agree": 0, "disagree": 0, "too_close_to_tell": 1}}, "r²SCAN+rVV10 against r²SCAN": {"on_each_member's_sign": {"agree": 2, "disagree": 0}, "on_each_pair's_order": {"agree": 0, "disagree": 0, "too_close_to_tell": 1}, "mean_difference": 0.085, "mean_absolute_difference_as_percent_of_the_mean_size": 1.9, "mean_absolute_difference_in_changes_between_members_as_percent_of_their_mean_size": 27.5}, "PBEsol against r²SCAN": {"on_each_member's_sign": {"agree": 2, "disagree": 0}, "on_each_pair's_order": {"agree": 1, "disagree": 0}, "mean_difference": -0.1, "mean_absolute_difference_as_percent_of_the_mean_size": 2.3, "mean_absolute_difference_in_changes_between_members_as_percent_of_their_mean_size": 15.0}, "RPBE against r²SCAN": {"on_each_member's_sign": {"agree": 2, "disagree": 0}, "on_each_pair's_order": {"agree": 1, "disagree": 0}, "mean_difference": -0.7, "mean_absolute_difference_as_percent_of_the_mean_size": 16.0, "mean_absolute_difference_in_changes_between_members_as_percent_of_their_mean_size": 45.0}}}]}